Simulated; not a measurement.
{"material": "Fm-3m NbN(100) on Fm-3m PbSe(100)", "family": "metals on semiconductors and insulators", "design": {"substrate": "PbSe", "film": "NbN", "fit": 1}, "method": "One abrupt interface between two stoichiometric slabs in vacuum, at 0 K, with the film strained to the substrate. Indices are on the axes of each space group's standard setting. Each crystal was relaxed beforehand in r²SCAN+rVV10 in VASP. The learned potential PET-MAD ranked its faces and endings, and with D3 chose the arrangement, and but for magnetic metals and some other magnets set the film's thinning and inner displacements and each slab's far face, which DFT holds as they are. r²SCAN+rVV10 in our DFT code (PAW, 480 eV, dipole correction) relaxed up to 6 Å on each side of the interface, and the same atoms of each slab alone, for up to three pairs of endings. The values are those of the pair with the highest work of separation less the cost of its two cuts, which is the potential's less what the bare slabs gain in DFT. Band edges are those of the unstrained bulk crystals in HSE06, plus any spin–orbit shift, lined up by the atoms' potentials in each slab's middle, and followed to the interface along any field there. The spin–orbit shifts of PbSe are HSE06's own, on that build. They're how far the whole zone's edges move, against the mean potential, when the coupling is turned on.", "check_against_measurements": {"summary": "The barriers were compared with published measurements on 249 pairs, whatever face was measured and with a pair's two barriers related by its measured gap, and were 0.45 eV off for electrons and 0.53 for holes (root mean square), with the largest misses on wide gaps. Their differences between two substrates under one metal beat predicting none, though for electrons only narrowly without the gaps of over 5 eV, but those between two metals on one substrate didn't: they were 0.44 eV off against 0.38, though 70% of those measured at 0.2 eV or more had the right sign. The works were compared with those of 62 pairs, mostly from liquid drops on ceramics or glass and then raised by 28% (the median by which the solid metals' calculated surface energies exceed their liquids' measured surface tensions), and were 0.76 J/m² too high on average, most of all on nitrides, SiC and diamond, and their differences were worse than predicting none (1.04 against 0.54 J/m²). The dipole is unchecked. Where two metals' barriers were calculated to differ by 0.65 eV or more, the measured difference was typically a third of that, so a ranking of metals is the calculation's, and may not hold in real contacts. The 25 electron barriers that were calculated at 0.6 eV or less, with 1.5 eV or more for holes, were 0.5 eV too low on average. About a fifth of the library was added after this comparison: most of its magnets, ordered alloys and semimetals, every crystal of over 24 atoms, and those with Pr, Nd or a noble gas. Eleven electron barriers with those metals, seven of them Cr's, were then 0.77 eV off, or 0.43 without Cr on BN, which was 2.2 eV too low. Three more were stopped unfinished.", "properties": {"electron barrier": {"bar": "missed, with an error in a change of substrate of 0.63 eV, against a bar of 0.40 and 1.31 for predicting no change", "least_change_taken_as_resolved": "0.65 eV"}, "hole barrier": {"bar": "missed, with an error in a change of substrate of 0.80 eV, against a bar of 0.40 and 1.71 for predicting no change", "least_change_taken_as_resolved": "0.8 eV"}}, "failed": {"a barrier's change between two metals on one substrate": "an error of 0.44 eV, against a bar of 0.40 and 0.38 for predicting no change", "work of separation": "an error in a change of 1.04 J/m², against a bar of 0.45 and 0.54 for predicting no change"}}, "known_limit": "Against measurements of liquid metals on crystals with a gap, this method's works of separation did worse than predicting no change. They are those of ideal, clean faces, and can be many times the measured ones, above all on diamond, SiC and nitrides. Our DFT code often warns that a k-mesh, which is shifted off Γ, lacks the crystal's symmetry. For 107 bulk crystals with that warning, the HSE06 gaps were within 0.1 eV of VASP's. Its effect on the slabs is untested.", "warnings": ["Nothing tests how far the two crystals would react in time, or whether this interface could be grown. Other faces, endings or oxygen contents can give very different values."], "caution": "Some of these results are doubtful; see the notes after them.", "substrate": {"formula": "PbSe", "space_group": "Fm-3m", "lattice_lengths_A": [6.145, 6.145, 6.145], "face": "(100)", "cells_in_the_ending": 1, "outer_planes_before_relaxing": "PbSe, PbSe at 3.1 Å", "on_the_relaxed_bare_face": "each element's outermost atom lies at a depth of 0.0 Å for Se and 0.0 Å for Pb", "hse06_gap_eV": 0.15, "r2scan_rvv10_gap_without_spin_orbit_coupling_eV": 0.57, "spin_orbit_coupling_included": true, "bare_ionisation_energy_eV": 4.46, "bare_electron_affinity_eV": 4.3}, "film": {"formula": "NbN", "space_group": "Fm-3m", "lattice_lengths_A": [4.404, 4.404, 4.404], "face": "(100)", "cells_in_the_ending": 1, "outer_planes_before_relaxing": "NbN, NbN at 2.2 Å", "on_the_relaxed_bare_face": "each element's outermost atom lies at a depth of 0.0 Å for N and 0.4 Å for Nb", "note": "The lattice lengths are the unstrained crystal's, and the bare levels the strained film's.", "bare_work_function_eV": 3.28}, "fit": "2 cells of NbN(100) on 1 of PbSe(100), with [010] along [011], in 18.9 Å² and 40 atoms; the film is strained by −1.3% and −1.3% in the plane and +0.7% along its normal", "values": {"electron_barrier_eV": null, "hole_barrier_eV": null, "work_of_separation_J_per_m2": 0.99, "shortest_distance_across_A": 2.87, "interface_dipole_eV": null}, "standard_errors": {"electron_barrier_eV": null, "hole_barrier_eV": null, "interface_dipole_eV": null}, "definitions": {"electron_barrier_eV": "The substrate's conduction edge less the Fermi level.", "hole_barrier_eV": "The Fermi level less the substrate's valence edge.", "work_of_separation_J_per_m2": "The energy to part the interface into two relaxed slabs, with the film still strained.", "shortest_distance_across_A": "The shortest distance between an atom of the substrate and one of the film.", "interface_dipole_eV": "How far joining raises the film's levels against the substrate's, from where a common vacuum level puts them.", "standard_errors": "Rough allowances for tied endings, a field in a slab, charge in r²SCAN's bands or a semimetal's gap on the k-mesh. They aren't statistical, and leave out the method's own error."}, "search": ["the learned potential PET-MAD, with D3's dispersion, relaxed 32 placings, and has a work of separation of 1.07 J/m² for this one", "PbSe ends, before relaxing and in one cell of its face, in PbSe, PbSe at 3.1 Å", "NbN ends, before relaxing and in one cell of its face, in NbN, NbN at 2.2 Å"], "other_endings": [], "bonding": "shortest distance across 2.87 Å (Nb–Se, the film's atom first); contacts within 1.17 times their covalent radii and 0.7 Å of both atoms' shortest: Nb–Se 5.3 per nm² at 2.87 Å, Nb–Pb 5.3 per nm² at 3.11 Å", "structure": {"cell_A": [[4.345, 0.0, 0.0], [0.0, 4.345, 0.0], [0.0, 0.0, 50.4]], "symbols": "Pb Se Pb Se Pb Se Pb Se Pb Se Pb Se Pb Se Pb Se Nb N Nb N Nb N Nb N Nb N Nb N Nb N Nb N Nb N Nb N Nb N Nb N", "substrate_atoms": 16, "positions_from_the_learned_potential_A": [[2.17, 2.17, 7.45], [4.34, 4.34, 7.43], [4.34, 4.34, 10.32], [2.17, 2.17, 10.33], [2.17, 2.17, 13.53], [0.0, 0.0, 13.53], [0.0, 0.0, 16.61], [2.17, 2.17, 16.61], [2.17, 2.17, 19.68], [0.0, 0.0, 19.68], [0.0, 0.0, 22.75], [2.17, 2.17, 22.75], [2.16, 2.18, 25.81], [4.34, 0.01, 25.91], [0.04, 4.3, 28.81], [2.14, 2.19, 28.85], [4.24, 2.1, 42.68], [4.24, 4.27, 42.97], [4.23, 4.27, 40.76], [4.23, 2.1, 40.55], [4.23, 2.1, 38.38], [4.23, 4.27, 38.38], [0.01, 0.08, 36.28], [4.12, 2.25, 36.09], [4.14, 2.22, 33.81], [4.33, 0.05, 34.03], [4.25, 0.07, 31.87], [4.27, 2.23, 31.61], [2.06, 4.27, 42.68], [2.06, 2.1, 42.97], [2.06, 2.1, 40.76], [2.06, 4.27, 40.55], [2.05, 4.27, 38.38], [2.05, 2.1, 38.38], [1.95, 2.25, 36.27], [2.18, 0.08, 36.09], [2.16, 0.05, 33.8], [1.96, 2.23, 34.0], [2.1, 2.22, 31.75], [2.08, 0.05, 31.61]], "relaxed_positions_A": [[2.17, 2.17, 7.45], [4.34, 4.34, 7.43], [4.34, 4.34, 10.32], [2.17, 2.17, 10.33], [2.17, 2.17, 13.53], [0.0, 0.0, 13.53], [0.0, 0.0, 16.61], [2.17, 2.17, 16.61], [2.17, 2.17, 19.68], [0.0, 0.0, 19.68], [0.0, 0.0, 22.75], [2.17, 2.17, 22.75], [2.17, 2.17, 25.79], [4.33, 0.01, 25.87], [0.07, 4.32, 28.78], [2.12, 2.19, 28.88], [4.25, 2.22, 42.65], [4.25, 4.39, 42.94], [4.25, 4.4, 40.72], [4.25, 2.22, 40.52], [4.24, 2.22, 38.35], [4.24, 4.39, 38.35], [-0.01, 0.04, 36.21], [4.12, 2.22, 36.08], [4.15, 2.21, 33.82], [4.31, 0.04, 33.99], [4.18, 0.05, 31.88], [4.24, 2.22, 31.58], [2.08, 4.39, 42.65], [2.08, 2.22, 42.94], [2.07, 2.22, 40.72], [2.07, 4.39, 40.52], [2.07, 4.39, 38.35], [2.07, 2.22, 38.35], [1.94, 2.23, 36.21], [2.16, 0.06, 36.09], [2.13, 0.07, 33.81], [1.97, 2.24, 33.97], [2.07, 2.21, 31.75], [2.03, 0.04, 31.57]], "largest_force_eV_per_A": 0.072}, "notes_on_the_results": {"warnings": ["Spin–orbit coupling may close or invert PbSe's gap, so its edges may be out by a few tenths of an eV.", "The Fermi level has reached r²SCAN's own conduction band, whose carriers hold it back, so the barriers are less sure. The edges are read just behind the relaxed atoms.", "The comparison with measurements had no search of the whole zone, and took every spin–orbit shift from r²SCAN, so it doesn't test how the edges of PbSe are found here."], "why_null": "Values of electron_barrier_eV, hole_barrier_eV and interface_dipole_eV that aren't known to be sound are left out."}, "run_times": ["structure search with the learned potential PET-MAD and D3 (40 atoms): 66 s on 16 vCPUs (Intel Xeon).", "r²SCAN+rVV10 potentials and edges of a bulk crystal in our DFT code (2 atoms): 4 s on 16 vCPUs (AMD EPYC).", "HSE06 band edges of a bulk crystal in our DFT code (2 atoms): 6 s on 16 vCPUs (AMD EPYC).", "r²SCAN+rVV10 relaxation of a slab in our DFT code, 3 runs (16 to 40 atoms): 42 to 191 s each on 16 vCPUs (AMD EPYC, Intel Xeon).", "r²SCAN+rVV10 single point of a slab in our DFT code, 3 runs (16 to 40 atoms): 16 to 59 s each on 16 vCPUs (AMD EPYC).", "HSE06 band edges of PbSe, at listed points and over the zone, in our DFT code (2 atoms): 9 s on 16 vCPUs (Intel Xeon).", "HSE06 band edges of PbSe over the zone, without and with spin–orbit coupling, each started from r²SCAN, in our DFT code (2 atoms): 41 s on 16 vCPUs (Intel Xeon)."]}